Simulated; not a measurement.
{"series": "Cl at the Σ3 (112)[1-10] symmetric tilt boundary of fcc metals", "what_changes": "the host", "about": "These values are gathered from the members' own records, and the series may have further members that aren't given here. A pair of members is compared in the methods that have both. The methods disagree on it if two put it in opposite orders, each by more than any stated margin, and it's otherwise too close to tell if one is within that margin. Signs are counted likewise. A percentage is null where the mean size is within the margin. Agreement between methods doesn't show that they're right.", "quantities": [{"quantity": "segregation energy, in eV: the guest's lowest form at the boundary less its lowest in the bulk, so negative where it's bound", "methods_and_checks": ["r²SCAN relaxations, from a learned potential's search, with the other methods as single points on those structures, scaled to their own lattices. They're at 0 K, with one guest in a small periodic cell. In our tests on 14 cases in metals, twice the area moved the lowest segregation energy by 0.04 eV on average (6% of the mean size, and at most 0.20 eV), and the change in the work of separation by 0.05 eV on average (5% of the mean size, and at most 0.39 eV). Harder searches on other potentials found a form over 0.05 eV lower, in the bulk or at the boundary, in none of 40 random cases, and on the faces in 1 of 40. This sort missed its lab check, of segregation energies in metals. Differences between guests' enthalpies in one metal were off by 0.43 eV, or 139% of their measured size. The median of three of our higher-energy boundaries stood for a polycrystal. Ours is the lowest site's energy at 0 K, while a measurement is made hot, and averages over many sites."], "members": [{"member": "Cu", "r²SCAN": -0.67, "PBEsol": -0.52, "RPBE": -0.55}, {"member": "Rh", "r²SCAN": -1.16, "PBEsol": -1.12, "RPBE": -1.04}, {"member": "Ir", "r²SCAN": -1.72, "PBEsol": -1.61, "RPBE": -1.57}], "agreement": {"margin": 0.05, "all methods": {"on_each_member's_sign": {"agree": 3, "disagree": 0}, "on_each_pair's_order": {"agree": 3, "disagree": 0}}, "PBEsol against r²SCAN": {"on_each_member's_sign": {"agree": 3, "disagree": 0}, "on_each_pair's_order": {"agree": 3, "disagree": 0}, "mean_difference": 0.1, "mean_absolute_difference_as_percent_of_the_mean_size": 8.5, "mean_absolute_difference_in_changes_between_members_as_percent_of_their_mean_size": 10.5}, "RPBE against r²SCAN": {"on_each_member's_sign": {"agree": 3, "disagree": 0}, "on_each_pair's_order": {"agree": 3, "disagree": 0}, "mean_difference": 0.13, "mean_absolute_difference_as_percent_of_the_mean_size": 11.0, "mean_absolute_difference_in_changes_between_members_as_percent_of_their_mean_size": 2.9}}}, {"quantity": "change in the ideal work of separation, in eV for each guest, when the boundary is parted into two free faces, with the guest in its lowest form on or just under either face", "methods_and_checks": ["r²SCAN relaxations, from a learned potential's search, with the other methods as single points on those structures, scaled to their own lattices. They're at 0 K, with one guest in a small periodic cell. In our tests on 14 cases in metals, twice the area moved the lowest segregation energy by 0.04 eV on average (6% of the mean size, and at most 0.20 eV), and the change in the work of separation by 0.05 eV on average (5% of the mean size, and at most 0.39 eV). Harder searches on other potentials found a form over 0.05 eV lower, in the bulk or at the boundary, in none of 40 random cases, and on the faces in 1 of 40. This sort passed its lab check, of the sign of a guest's effect on cohesion in metals. Most of those measurements are loose, and the size of the change is unchecked."], "members": [{"member": "Cu", "r²SCAN": -3.46, "PBEsol": -3.35, "RPBE": -3.23}, {"member": "Rh", "r²SCAN": -4.17, "PBEsol": -4.1, "RPBE": -4.09}, {"member": "Ir", "r²SCAN": -5.34, "PBEsol": -5.16, "RPBE": -5.17}], "agreement": {"margin": 0.05, "all methods": {"on_each_member's_sign": {"agree": 3, "disagree": 0}, "on_each_pair's_order": {"agree": 3, "disagree": 0}}, "PBEsol against r²SCAN": {"on_each_member's_sign": {"agree": 3, "disagree": 0}, "on_each_pair's_order": {"agree": 3, "disagree": 0}, "mean_difference": 0.12, "mean_absolute_difference_as_percent_of_the_mean_size": 2.8, "mean_absolute_difference_in_changes_between_members_as_percent_of_their_mean_size": 5.9}, "RPBE against r²SCAN": {"on_each_member's_sign": {"agree": 3, "disagree": 0}, "on_each_pair's_order": {"agree": 3, "disagree": 0}, "mean_difference": 0.16, "mean_absolute_difference_as_percent_of_the_mean_size": 3.7, "mean_absolute_difference_in_changes_between_members_as_percent_of_their_mean_size": 8.0}}}]}